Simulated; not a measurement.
{"formula": "La2Ni6Al", "space_group": "P-3m1", "property": "Bader charges", "method": {"name": "r²SCAN, with Bader's analysis of the density", "program": "our DFT code", "known_error": "In our tests on over 100 crystals, our DFT code's and VASP's mean charges of an element differed by 0.01 e in the median, and by about 0.3 e at most, in perchlorates, where our DFT code's match a calculation with all the electrons."}, "notes": ["A Bader charge is not an oxidation state: in a salt it's usually smaller, and in an alloy it also counts how the atoms share the space.", "Our own script averages the atoms' charges, and gives any maximum of the density on a bond between two like atoms of a non-metal or metalloid to those atoms.", "Electrons between the atoms, as in an electride, count as an atom's unless the density has a maximum there."], "structure": {"cell": {"a": 5.303, "c": 5.782}, "sites": [["La", "2d", "1/3", "2/3", 0.1966], ["Ni", "6i", 0.1675, 0.8325, 0.671], ["Al", "1a", 0, 0, 0]], "relaxed_in": "r²SCAN", "starting_structure": "a guess, made by putting other elements into a known structure and scaling its cell"}, "values": {"mean_charges_e": {"La": 1.27, "Ni": -0.65, "Al": 1.38}, "mean_basin_volumes_Å3": {"La": 19.7, "Ni": 15.4, "Al": 9.0}}, "ground_state": {"method": "r²SCAN", "program": "our DFT code", "energy_above_hull_meV_per_atom": 104, "magnetic_order": "none"}, "run_times": {"this_property": ["Our DFT code, r²SCAN single point with Bader charges (9 atoms, 900 k-points): 41 s on 4 vCPUs (AMD EPYC)."]}}